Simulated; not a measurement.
{"formula": "MnIr2Ga4", "space_group": "R-3m", "property": "magnetic ground state among collinear orders", "method": {"name": "r²SCAN", "program": "dft", "known_error": "On metals of V to Ni other than oxides and halides in our tests, it told rightly whether a magnet has a net moment or is an antiferromagnet in 82 of 96, made strong magnets' net moments 14% too large on average, and gave moments to 13 of 22 that have no magnetic order. Its competing phases and elements may have used any of our builds. Put on one zero, their energies agreed within 0.13 meV per atom in nine of ten, but about one magnetic run in fifty ended in another state."}, "notes": ["The moments are spins alone, and a site's is that within a sphere whose radius is about 0.4 of its atom's shortest bond.", "A label such as Ga1 counts that element's sites, in the structure's order.", "The values with spin–orbit coupling rest on a further run, with no atom moved and the spins started along c. All the others leave it out.", "Moments that are too large can reverse the polarisation's sign, as they do in iron.", "In our tests r²SCAN made most magnetic metals' net moments too large, a few by over half. A weak moment can be several times too large, and even a large one may not be real."], "caution": "Some of these results are doubtful; see the notes after them.", "values": {"magnetic_order": "ferromagnetic", "kind_of_order_is_decided_in_this_method": true, "net_moment_μB_per_formula_unit": 3.42, "magnetisation_T": 0.38, "site_moments_μB": {"Mn": 3.63, "Ga1": -0.03, "Ga2": -0.04}, "spin_polarisation_at_fermi_level_percent": -28, "with_spin_orbit": {"sizes_of_spin_moments_μB": {"Mn": 3.63}, "net_spin_moment_μB_per_formula_unit": 3.44}, "without_it_on_the_same_k_points": {"sizes_of_spin_moments_μB": {"Mn": 3.63}, "net_spin_moment_μB_per_formula_unit": 3.44}, "list_of_orders": [{"order": "spins opposed in none of the Mn–Mn pairs at 4.25 Å and all at 7.21 Å", "energy_meV_per_magnetic_atom": -1.9}, {"order": "parallel spins", "energy_meV_per_magnetic_atom": 0}, {"order": "spins opposed in none of the Mn–Mn pairs at 4.25 Å and half at 7.21 Å", "energy_meV_per_magnetic_atom": 1.6}, {"order": "spins opposed in 1/3 of the Mn–Mn pairs at 4.25 Å and 5/6 at 7.21 Å", "energy_meV_per_magnetic_atom": 59}]}, "structure": {"cell": {"a": 4.248, "c": 20.349}, "sites": [["Mn", "3a", 0, 0, 0], ["Ir", "6c", 0, 0, 0.2569], ["Ga", "6c", 0, 0, 0.1324], ["Ga", "6c", 0, 0, 0.3881]], "relaxed_in": "r²SCAN", "starting_structure": "a guess, made by putting other elements into another crystal's structure, and relaxing or resizing it with learned potentials"}, "ground_state": {"method": "r²SCAN", "program": "dft", "energy_above_hull_meV_per_atom": 0}, "notes_on_the_results": {"notes": ["By their coarse meshes of k-points, the list's energies can be several meV off.", "The polarisation is averaged over about 0.1 eV, and is negative since it favours the minority spin.", "This is the lowest state found from seven collinear starts. The list's distances and energies, per Mn, are from rougher runs with fewer k-points, on the structure relaxed from parallel spins. With the two compared states relaxed and with the full k-points, the best other state lies 6.3 meV per Mn higher. The list leaves out further states, from +100 up."]}}